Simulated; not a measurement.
{"property": "segregation of a dopant, solute or vacancy to a planar fault", "host": "InAs", "host_structure": "zinc-blende", "fault": "coherent twin boundary on (1 1 1)", "guest": "Sn on a site of In, at a charge of +1", "series": ["Guests on sites of In at the coherent twin boundary on (1 1 1) in zinc-blende InAs"], "definition": "A segregation energy is that of the cell with the guest at a site, less that with it at the reference, 8.4 Å from the fault's middle. A negative one means that the fault binds the guest. The twin is a rotated one, which keeps the crystal's polarity. The cell has a uniform background of opposite charge, and no free carriers. The record is for this charge alone, which needn't be the stable one. The fault is polar: in r²SCAN an electron's potential energy steps by +0.012 eV across it, as the height rises towards the cation face. So a positive guest lies 0.012 eV higher anywhere below the fault, until free carriers screen the step. Its energies are shifted to count from the crystal on the other side, with the repeated cell's own field taken out. Every method takes r²SCAN's step, so they agree more than they otherwise would.", "method": "r²SCAN, with plane waves and PAW, in a fixed periodic cell of 240 sites, in which the faults lie 18 Å apart and the guest 15.0 Å from its images. The learned potential PET-MAD, which knows no charge, relaxed 20 starts, with the guest or its neighbours pushed off each site. r²SCAN relaxed every atom, from each ideal site, shaken and without symmetry. The plane waves faded out smoothly about a cutoff of 390 eV, with Gaussian smearing of 0.01 eV, and energies are taken to zero width. The k-mesh was 2×2×1, shifted off Γ. The DFT code's search for lower electronic states ran on each final structure, and included magnetic ones. HSE06 and PBEsol repeated the main sites as single points on r²SCAN's structures, at 300 and 300 eV. The structures were scaled by 0.996 for PBEsol, which brings the pure host to that functional's own volume. There is no spin–orbit coupling, and no vibration or temperature. Neighbours are listed out to 3.23 Å, or to 1.22 times the nearest one's distance if that is more.", "known_errors": "No segregation energy has been checked against a measurement. Wider or longer cells moved ten guests' energies by 0.003 eV (3%) on average, and at most by 0.019. A search with about three times the starts, and harder shakes, changed one of 32 cases drawn at random by over 0.01 eV: an interstitial H, by 0.08. None of those guests had a lone pair.", "segregation_energy_on_the_site_nearest_the_fault's_middle_eV": {"r2SCAN": 0.009, "HSE06": 0.011, "PBEsol": 0.007}, "agreement": "A method is within 0.01 of zero, so the sign is unsure. They span 0.004, or 44% of their mean size.", "lowest_site_near_the_fault": {"height_ang": 2.21, "segregation_energy_eV": {"r2SCAN": -0.002, "HSE06": -0.002, "PBEsol": -0.003}}, "sites": [{"height_ang": -1.33, "segregation_energy_eV": {"r2SCAN": 0.009, "HSE06": 0.011, "PBEsol": 0.007}, "r2SCAN": {"without_the_guest": {"stacking": "hexagonal", "neighbours_ang": "3 As at 2.647, 1 As at 2.654", "bader_charge_e": 0.85}, "neighbours_ang": "3 As at 2.643, 1 As at 2.650", "move_off_the_site_ang": 0.0, "bader_charge_e": 0.84, "gap_on_a_mesh_that_misses_the_band_edges_eV": 1.07}}, {"height_ang": 2.21, "segregation_energy_eV": {"r2SCAN": -0.002, "HSE06": -0.002, "PBEsol": -0.003}, "r2SCAN": {"without_the_guest": {"stacking": "cubic", "neighbours_ang": "4 As at 2.645", "bader_charge_e": 0.85}, "neighbours_ang": "4 As at 2.639", "move_off_the_site_ang": 0.01, "bader_charge_e": 0.85, "gap_on_a_mesh_that_misses_the_band_edges_eV": 1.07}}, {"height_ang": -4.86, "segregation_energy_eV": {"r2SCAN": 0.014}, "r2SCAN": {"without_the_guest": {"stacking": "cubic", "neighbours_ang": "4 As at 2.645", "bader_charge_e": 0.85}, "neighbours_ang": "4 As at 2.641", "move_off_the_site_ang": 0.01, "bader_charge_e": 0.85, "gap_on_a_mesh_that_misses_the_band_edges_eV": 1.06}}, {"height_ang": 5.73, "segregation_energy_eV": {"r2SCAN": -0.001}, "r2SCAN": {"without_the_guest": {"stacking": "cubic", "neighbours_ang": "4 As at 2.645", "bader_charge_e": 0.84}, "neighbours_ang": "4 As at 2.641", "move_off_the_site_ang": 0.0, "bader_charge_e": 0.85, "gap_on_a_mesh_that_misses_the_band_edges_eV": 1.07}}, {"height_ang": -8.38, "role": "the reference", "stands_at_eV": 0.012, "r2SCAN": {"without_the_guest": {"stacking": "cubic", "neighbours_ang": "4 As at 2.645", "bader_charge_e": 0.84}, "neighbours_ang": "4 As at 2.641", "move_off_the_site_ang": 0.0, "bader_charge_e": 0.84, "gap_on_a_mesh_that_misses_the_band_edges_eV": 1.07}}], "clean_fault_r2SCAN": {"energy_mJ_per_m2": 13.7, "expansion_along_the_normal_ang": 0.008, "volume_for_each_site_ang3": 28.51}, "perfect_crystal_r2SCAN": {"space_group": "F-43m (216)", "unstrained_cell_to_which_the_indices_refer": {"a_ang": 6.109, "b_ang": 6.109, "c_ang": 6.109, "alpha": 90.0, "beta": 90.0, "gamma": 90.0}, "bulk_modulus_at_fixed_shape_and_sites_GPa": 57, "unstrained_gap_eV": 0.09}, "structures_r2SCAN": {"about": "The atoms are those nearest the guest, in Å from it, with z along the fault's normal.", "cell_ang": [[12.959, -7.482, 0.0], [0.0, 14.964, 0.0], [0.0, 0.0, 35.287]], "at_a_height_of_-1.33_ang": ["Sn 0.000 0.000 0.000", "As 2.156 1.245 -0.885", "As -0.001 -2.491 -0.885", "As -2.157 1.245 -0.884", "As 0.000 0.001 2.650", "In 4.335 -0.029 0.024", "In 2.192 -3.739 0.024", "In 2.142 3.770 0.025", "In -2.193 -3.740 0.025", "In -4.335 -0.029 0.024", "In -2.143 3.770 0.024", "In -2.145 1.238 -3.564", "In 2.144 1.238 -3.565", "In 0.000 -2.476 -3.565", "In 0.000 -2.527 3.535", "In 2.188 1.264 3.535", "In -2.190 1.264 3.535"], "at_the_reference": ["Sn 0.000 0.000 0.000", "As -0.001 0.000 2.640", "As 2.156 1.245 -0.884", "As -0.001 -2.490 -0.884", "As -2.157 1.245 -0.883", "In 4.335 -0.028 0.018", "In 2.144 3.769 0.019", "In -2.192 -3.741 0.019", "In 2.192 -3.741 0.018", "In -4.336 -0.027 0.018", "In -2.144 3.770 0.018", "In 2.190 -1.264 3.525", "In -2.191 -1.264 3.526", "In 0.000 2.530 3.525", "In -2.144 1.238 -3.564", "In 2.144 1.238 -3.566", "In 0.000 -2.476 -3.565"]}, "run_times": ["r²SCAN relaxation of the perfect crystal, in the DFT code (2 atoms): 10 s on 8 vCPUs (AMD EPYC).", "r²SCAN relaxation of a fault, with single points of it and of the perfect crystal, in the DFT code, 2 runs (20 to 40 atoms): 141 to 866 s each on 16 vCPUs (AMD EPYC, Intel Xeon).", "a search of a guest's sites and forms on the learned potential PET-MAD (240 atoms): 99 s on 16 vCPUs (AMD EPYC).", "r²SCAN runs of the wide cell without a guest, in the DFT code, 2 runs (240 atoms): 136 to 528 s each on 16 vCPUs (AMD EPYC, AMD EPYC 9755).", "r²SCAN relaxation and single point of a guest at one site, in the DFT code, 4 runs (240 atoms): 1,471 to 2,107 s each on 16 vCPUs (Intel Xeon, Intel Xeon 6975P-C).", "r²SCAN relaxation and single point of a guest at one site, in the DFT code (240 atoms): 32 s on one H100.", "HSE06 single points on r²SCAN's structures, in the DFT code (240 atoms): 115 s on one H100.", "PBEsol search for the perfect crystal's volume, in the DFT code (2 atoms): 4 s on 8 vCPUs (AMD EPYC).", "PBEsol single points on r²SCAN's structures, in the DFT code, 3 runs (240 atoms): 555 to 673 s each on 16 vCPUs (AMD EPYC 9755, Intel Xeon 6975P-C)."]}